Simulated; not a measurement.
{"step": "RuO(C6H6)* → Ru(C6H6)* + O*", "abbreviations": {"C6H6": "benzene, C6H6"}, "face": "Ru(10-11)", "method": "r²SCAN+rVV10 single points in two plane-wave PAW programs, our DFT code and VASP 6.6.1 (at 600 eV, mostly on its GW or hard potentials, with real-space projectors and from a rough start in RPBE), on a saddle and the minima on its two sides, as rev-vdW-DF2 made them from a learned potential's path. They share the slab of 56 atoms, the k-mesh and the smearing. Both values are without spin, so that they can be compared. rev-vdW-DF2 found no moment at the saddle, though r²SCAN may have a lower, magnetic state. The minima needn't be the lowest states of the reactants and products, and a star marks what is adsorbed. This tests the programs, and says nothing of the functional's own error.", "bonded": {"before": "Ru to 4 Ru; C to 1 Ru (×4); O to 2 Ru", "top": "Ru to 4 Ru; C to 1 Ru (×4); O to 3 Ru", "after": "Ru to 5 Ru; C to 1 Ru (×4); O to 3 Ru"}, "top_above_the_minimum_before_it_eV": {"our DFT code": 0.378, "VASP": 0.381, "difference": "0.003 eV, 0.8% of their mean size"}, "top_above_the_minimum_after_it_eV": {"our DFT code": 0.185, "VASP": 0.185, "difference": "0.000 eV, 0.0% of their mean size"}, "run_times": ["r²SCAN+rVV10 single point on a slab in our DFT code, with a search for lower electronic states, 3 runs (70 atoms): 196 to 409 s each on 16 vCPUs (AMD EPYC, Intel Xeon)."]}